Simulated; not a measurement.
{"formula": "YB12H12", "space_group": "C2/c", "property": "band gap", "method": {"name": "HSE06, without phonons or spin–orbit coupling", "program": "dft", "known_error": "We have no test on such magnets, and in our tests on 44 magnetic insulators of 3d metals HSE06 missed the measured gap by 0.7 eV on average."}, "notes": ["HSE06's band edges were sought on its k-mesh, at points where the ground state's bands lie at or near their edges, and where its own levels pointed to a narrower gap. So a place that symmetry doesn't fix is usually taken from those bands, and is only rough.", "Coordinates of k are in the reciprocal axes of the conventional cell.", "The remaining notes are on the crystal's structure and ground state.", "r²SCAN can choose the wrong magnetic order, or give one to a crystal that really has none."], "structure": {"cell": {"a": 6.683, "b": 12.378, "c": 12.407, "beta": 91.78}, "sites": [["Y", "4e", 0, 0.1907, 0.25], ["B", "8f", 0.0429, 0.1408, 0.8867], ["B", "8f", 0.0874, 0.0258, 0.8051], ["B", "8f", 0.0889, 0.2567, 0.805], ["B", "8f", 0.1582, 0.2119, 0.6755], ["B", "8f", 0.1615, 0.0689, 0.6742], ["B", "8f", 0.2384, 0.1407, 0.7932], ["H", "8f", 0.0761, 0.1413, -0.0187], ["H", "8f", 0.0913, 0.3576, 0.1718], ["H", "8f", 0.1545, 0.0545, 0.3486], ["H", "8f", 0.1605, 0.3378, 0.8435], ["H", "8f", 0.2239, 0.4804, 0.3779], ["H", "8f", 0.2254, 0.2392, 0.3808]], "relaxed_in": "r²SCAN", "starting_structure": "a guess, made by putting other elements into another crystal's structure, and relaxing or resizing it with learned potentials"}, "values": {"band_gap_eV": 1.6, "gap_type": "indirect", "valence_top_at": "near k = (0.58, 0.05, −0.01)", "conduction_bottom_at": "zone-boundary point k = (0, 0, 0.5)", "least_direct_gap_eV": 1.67, "least_direct_gap_at": "near k = (0.45, 0, −0.13)", "sizes_of_the_largest_moments_within_atomic_spheres_μB": {"Y": 0.25}}, "ground_state": {"method": "r²SCAN", "program": "dft", "energy_above_hull_meV_per_atom": 0, "band_gap_eV": 1.06, "magnetic_order": "antiferromagnetic"}, "run_times": {"this_property": ["HSE06 single point with band energies (50 atoms, 18 k-points, bands at 10 k-points, spin-polarised): 1.9 min on 16 vCPUs (Intel Xeon)."]}}